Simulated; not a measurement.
{"title": "Electromigration barriers: the Zr vacancy in ZrAl", "crystal": {"formula": "ZrAl", "structure": "CrB type", "space group": "Cmcm (63)", "r²SCAN conventional cell's edges in Å, and its angles": [3.369, 10.904, 4.275, 90.0, 90.0, 90.0]}, "method": "Plane-wave PAW DFT in our DFT code, in a periodic cell of 96 sites, at the perfect crystal's lattice at 0 K, with no spin–orbit coupling or zero-point energy. The learned potential PET-MAD proposed the starting structures, and gives none of the values. Structures and vibrations are r²SCAN's, without spin, with 0.25 eV of Gaussian smearing and k-points about 0.24 Å⁻¹ apart. Energies are single points on an interpolated mesh that is three times as fine, extrapolated from 0.15 eV of smearing to none, each with a search for lower electronic and magnetic states at 0.37 Å⁻¹. PBEsol and RPBE take those structures, scaled to their own volumes of the crystal. The smooth cutoff's middle is 360 eV in r²SCAN and 360 eV in the others. Each energy is corrected to zero pressure, by r²SCAN's stress and bulk modulus. The vibrations of form 2 were run separately, in 3 minutes on an H100, and aren't among its listed runs.", "lab_check": "This method missed its lab check. The main method differed from the measured values of 12 energies of vacancies' formation and migration by 12% on average; 5 elements' activation energies of self-diffusion by 3% on average; 5 elements' diffusion coefficients at high temperatures by a factor of 6.9 on average (all too low); 7 tracers' activation energies in compounds by 27% on average (5 too high); and 4 tracers' diffusion coefficients in compounds by a factor of 110 on average (all too low). Those are in Al, Co, Cu, Mo, MoSi2, Ni2Si, Ni3Al, NiAl, TiAl and W, and we found no firm value for Ru, Rh or Ir. Only the compounds' tracers were outside our limits. Compounds were taken as exactly stoichiometric, though a slight excess of one element can move their energies by more than these misses.", "our_tests": "In r²SCAN, in five or six crystals of high symmetry, cells of over twice the size moved 24 single defects' formation energies by 2% on average (0.13 eV at most), and 10 vacancies' barriers by 2% (0.08 eV). One of those cells' 9 searches for an interstitial missed its lowest form, by 0.2 eV. Denser k-points moved such energies by under 1% on average, and prefactors by up to threefold. A second search, on another potential, repeated 20 of 20 defects' barriers, and VASP's single points differed on 13 by under 1% on average (0.04 eV at most). A search can still miss a lower form or route. ", "about": "As this defect travels it carries 1 Zr atom the other way. A migration barrier is the highest saddle of the lowest route found on which the defect advances without end, over the lowest form that has the same atoms, which needn't lie on that route. How much it carries depends on its number too, so the activation energy adds its formation energy, with atoms taken from or given to the bulk. That is an effective energy at 300 °C, with the chemical potentials that the bulk's single defects set at the exact composition. Rates are from classical harmonic transition-state theory, with the forms in equilibrium with each other, and are poor for barriers under about 0.15 eV. All methods use r²SCAN's vibrations of all the free atoms, in which any mode under 1.0 THz counts as that, but for a saddle's unstable one. Diffusion is that of a walk on the listed hops. A hop with no prefactor of its own takes that of r²SCAN's limiting one, and a form with no vibrations of its own takes the entropy of r²SCAN's lowest. The walk's count of parallel paths can be threefold off. The temperatures stand for a working chip, an accelerated test and the hottest step in making its wiring, at zero pressure. The current's force isn't calculated here. Lengths are in Å, volumes in Å³, charges in e and moments in μB. Bader charges are rough, and are left out where the program found their basins unstable. In r²SCAN the Zr vacancy rests at 0 K as Al vacancy and Al on Zr's site, which is 0.11 eV lower, and its barrier counts from there.", "search": {"about": "The potential tried hops of near atoms of either element into an empty site, and of two in a chain where one alone fell back. The defect had to stay within about 5 Å across, with at most three further misplaced atoms or empty sites. It sought no saddle over 7 eV. r²SCAN screened the likely hops by single points, and refined the lowest routes by climbing-image elastic bands.", "on the potential": {"forms": 29, "elastic bands": 116}, "in r²SCAN": {"single points": 29, "relaxations": 6, "elastic bands": 5}}, "effective formation energy of its lowest form, eV": {"r²SCAN": 2.95, "PBEsol": 2.76, "RPBE": 2.64, "spread": "0.32 eV, or 11% of their mean size"}, "binding energy of form 1 against its parts far apart (Al vacancy and Al on Zr's site), in eV, positive if bound": {"r²SCAN": 0.58, "PBEsol": 0.58, "RPBE": 0.56}, "supercell": [[-10.1082, 0.0, 8.5506], [-10.1082, 0.0, -8.5506], [0.0, -10.9038, 8.5506]], "perfect crystal, in r²SCAN": {"Al": {}, "Zr": {}}, "forms, with energies over each method's lowest": [{"form": 1, "energy, eV": {"r²SCAN": 0.0, "PBEsol": 0.0, "RPBE": 0.0}, "in r²SCAN": {"parts": [{"part": "Al vacancy", "neighbours": {"Al": "2 at 2.60, 1 at 2.70, 2 at 3.46", "Zr": "4 at 2.78, 2 at 2.99"}, "neighbours in the perfect cell": {"Al": "2 at 2.64, 2 at 3.37", "Zr": "4 at 2.89, 1 at 2.94, 2 at 3.02"}}, {"part": "Al on Zr's site", "neighbours": {"Al": "4 at 2.86, 2 at 3.15", "Zr": "4 at 3.15, 2 at 3.27"}}], "the parts' distances from each other, from an antisite's lattice site": [2.94], "structure": {"elements, in order": "Al48Zr47", "positions": [[-6.7401, -1.9718, -1.0682], [-16.8475, -6.1989, 5.3707], [-15.1548, -10.138, 11.7414], [-15.1391, -0.7613, 1.0615], [-13.3838, -4.6651, 7.4817], [-13.4747, -6.2184, 5.3549], [-11.8097, -10.1555, 7.4818], [-11.8306, -0.7933, -3.2001], [-11.793, -10.1249, 11.7572], [-11.8297, -0.7933, 1.0626], [-1.6683, -10.1551, 7.4818], [-11.756, -0.7931, 5.3507], [-10.0475, -4.6688, 3.1827], [-10.1106, -6.2182, 1.0581], [-10.1066, -4.6906, 7.4816], [-10.0853, -6.2457, 5.3342], [-10.0478, -4.6688, 11.7807], [-10.0854, -6.2456, 9.6292], [-8.2765, -10.1245, 7.4818], [-8.2525, -0.7904, -3.189], [-8.4305, -10.1381, 11.7728], [-8.253, -0.7905, 1.0513], [-18.5315, -10.1074, 7.4817], [-8.446, -0.7614, 5.3515], [-6.7388, -4.6581, 3.1669], [-6.7385, -6.1992, 1.0421], [-6.7385, -4.6621, 7.4818], [-6.7386, -6.1865, 5.3331], [-16.8473, -4.6579, 3.2459], [-6.7387, -6.1865, 9.6305], [-5.2013, -10.1244, 7.4819], [-5.2257, -0.7902, -3.1891], [-5.0471, -10.1381, 11.7728], [-5.2251, -0.7904, 1.0513], [-15.162, -10.1076, 7.4818], [-15.1391, -0.7615, -3.199], [-3.4291, -4.6688, 3.1827], [-13.4748, -6.2183, 9.6085], [-13.4786, -4.6908, -1.0688], [-3.3917, -6.2455, 5.3342], [-13.5375, -4.6689, 3.2303], [-13.5, -6.2457, 1.0788], [-11.7928, -10.1251, 3.2064], [-1.6473, -0.7934, 1.0621], [-10.202, -4.6646, -1.0688], [-10.1107, -6.2182, -3.1958], [-8.4307, -10.1381, 3.1908], [-18.5548, -0.7613, 1.0613], [-16.8469, -9.1506, 5.3424], [-5.0711, -7.197, 3.1925], [-15.1764, -3.7023, 1.0629], [-3.4751, -1.7168, -1.0692], [-13.4692, -9.1459, 5.3569], [-11.7633, -7.2165, 7.4817], [-11.8137, -3.7139, -3.2481], [-11.7928, -7.1788, 11.757], [-11.8139, -3.7141, 1.1106], [-11.8221, -7.2164, -1.0688], [-11.7714, -3.7139, 5.3027], [-10.0712, -1.7354, 3.151], [-10.1166, -9.1459, 1.0558], [-10.0705, -1.7641, 7.4815], [-10.0656, -9.2292, 5.3782], [-10.0713, -1.7354, -5.2881], [-10.0657, -9.229, 9.5854], [-8.3986, -7.186, 7.4817], [-8.3813, -3.7375, -3.1015], [-8.4063, -7.1973, 11.7709], [-8.3806, -3.738, 0.9636], [-8.4196, -7.1508, -1.0688], [-8.4087, -3.7022, 5.3502], [-6.7386, -1.7517, 3.2869], [-16.8469, -9.1508, 9.6213], [-16.8468, -1.718, -1.0687], [-6.7388, -9.0659, 5.2426], [-16.847, -1.7513, 3.1256], [-6.7388, -9.0658, 9.7209], [-5.0787, -7.1857, 7.4818], [-15.2045, -3.7381, 5.4487], [-15.1796, -7.1971, 3.2206], [-5.0958, -3.7383, 0.9645], [-15.1662, -7.151, 7.4816], [-5.0682, -3.7022, 5.35], [-3.4062, -1.7353, 3.1503], [-13.4689, -9.1458, 9.6065], [-13.5148, -1.7644, -1.0686], [-3.4123, -9.2288, 5.3782], [-13.5143, -1.7353, 3.2625], [-3.4122, -9.2289, 9.5857], [-11.7927, -7.1788, 3.2064], [-11.7715, -3.714, 9.6606], [-10.0038, -1.7164, -1.0689], [-10.1165, -9.146, 13.9077], [-8.406, -7.1972, 3.1924], [-8.4091, -3.7022, 9.6132]]}}}, {"form": 2, "energy, eV": {"r²SCAN": 0.11, "PBEsol": 0.21, "RPBE": 0.13}, "in r²SCAN": {"parts": ["Zr vacancy"], "its vibrations' entropy over form 1's, with thermal expansion, in k": -0.3, "its share of these defects at 300 °C": 0.08}}, {"form": 3, "energy, eV": {"r²SCAN": 0.37, "PBEsol": 0.38, "RPBE": 0.37}, "in r²SCAN": {"parts": ["Al vacancy", "Al on Zr's site"], "the parts' distances from each other, from an antisite's lattice site": [2.89]}}, {"form": 4, "energy, eV": {"r²SCAN": 1.06, "PBEsol": 0.9, "RPBE": 1.01}, "in r²SCAN": {"parts": ["Al vacancy", "Al on Zr's site", "Al on Zr's site", {"part": "Zr on Al's site", "moment": 0.65}], "the parts' distances from each other, from an antisite's lattice site": [3.02, 2.89, 2.64, 4.08, 2.89, 3.02], "other atoms far off any site, with that distance": [["Zr", 1.33]]}}, {"form": 5, "energy, eV": {"r²SCAN": 1.8, "PBEsol": 1.66, "RPBE": 1.64}, "in r²SCAN": {"parts": ["Zr vacancy", "Al on Zr's site", "Zr on Al's site"], "the parts' distances from each other, from an antisite's lattice site": [4.08, 3.02, 2.89], "other atoms far off any site, with that distance": [["Zr", 0.84]]}}, {"form": 6, "energy, eV": {"r²SCAN": 1.93, "PBEsol": 1.73, "RPBE": 1.78}, "in r²SCAN": {"parts": ["Al vacancy", "Al on Zr's site", "Al on Zr's site", "Zr on Al's site"], "the parts' distances from each other, from an antisite's lattice site": [2.89, 3.02, 4.28, 4.08, 3.02, 2.89], "other atoms far off any site, with that distance": [["Zr", 0.68]]}}], "hops, with energies likewise": [{"hop": 1, "from form": 3, "to form": 2, "moves": ["Al goes 2.74 Å, from Zr's site to Al's site"], "saddle, eV": {"r²SCAN": 0.77, "PBEsol": 0.73, "RPBE": 0.67}}, {"hop": 2, "from form": 2, "to form": 2, "moves": ["Zr goes 3.42 Å, from Zr's site to Zr's site"], "saddle, eV": {"r²SCAN": 1.7, "PBEsol": 1.66, "RPBE": 1.55}, "r²SCAN Vineyard prefactor from form 1, THz": 1.1}, {"hop": 3, "from form": 5, "to form": 3, "moves": ["Zr goes 2.47 Å along about ⟨110⟩, from Al's site to Zr's site"], "saddle, eV": {"r²SCAN": 1.87, "PBEsol": 1.73, "RPBE": 1.71}}, {"hop": 4, "from form": 6, "to form": 5, "moves": ["Al goes 2.77 Å, from Zr's site to Al's site"], "saddle, eV": {"r²SCAN": 2.34, "PBEsol": 2.06, "RPBE": 2.06}, "r²SCAN Vineyard prefactor from form 1, THz": 3.8}, {"hop": 5, "from form": 4, "to form": 6, "moves": ["Al goes 3.25 Å along about ⟨100⟩, from Al's site to Al's site", "Zr goes 1.33 Å, from off the sites to Al's site"], "saddle, eV": {"r²SCAN": 2.34, "PBEsol": 2.0, "RPBE": 2.11}, "r²SCAN Vineyard prefactor from form 1, THz": 21.0}], "directions": {"along a": {"the hops in one period of r²SCAN's route, each in some orientation and sense": [2, 2], "limiting hop": {"r²SCAN": 2, "PBEsol": 2, "RPBE": 2}, "migration barrier, eV": {"r²SCAN": 1.7, "PBEsol": 1.66, "RPBE": 1.55, "spread": "0.15 eV, or 9% of their mean size"}, "form 1 isn't on this route, whose barrier from its own lowest form is, in eV": {"r²SCAN": 1.59, "PBEsol": 1.45, "RPBE": 1.42}, "activation energy, with its formation, eV": {"r²SCAN": 4.65, "PBEsol": 4.42, "RPBE": 4.19, "spread": "0.46 eV, or 11% of their mean size"}, "r²SCAN migration volume": 8.8, "rates": {"r²SCAN unstable mode, i THz": 2.0, "r²SCAN Vineyard prefactor from form 1, in the fixed cell, THz": 1.1, "prefactor with thermal expansion, as used, THz": 7.7, "log10 of the passages over one such saddle each way, per second, over the number of defects in the lowest form": {"100 °C": {"r²SCAN": -10.0, "PBEsol": -9.5, "RPBE": -8.0, "spread": 2.0}, "300 °C": {"r²SCAN": -2.0, "PBEsol": -1.7, "RPBE": -0.7, "spread": 1.3}, "400 °C": {"r²SCAN": 0.2, "PBEsol": 0.5, "RPBE": 1.3, "spread": 1.1}}}, "log10 of the defect's own diffusion coefficient at 300 °C, in cm²/s": {"r²SCAN": -17.3, "PBEsol": -17.0, "RPBE": -16.0}, "limiting saddle, in r²SCAN": {"moving atoms": [{"element": "Zr", "off the straight line": 0.0, "neighbours": {"Al": "2 at 2.67, 2 at 3.14", "Zr": "2 at 3.02, 2 at 3.47"}}], "structure": {"elements, in order": "Al48Zr47", "positions": [[-6.537, -4.8859, -0.9753], [-16.9182, -6.2144, 5.3574], [-15.1835, -10.1761, 11.781], [-15.1498, -0.8006, 1.0781], [-13.4471, -4.6812, 7.5018], [-13.4071, -6.2349, 5.3325], [-11.8634, -10.1207, 7.4934], [-11.8232, -0.7707, -3.2265], [-11.8055, -10.1051, 11.7654], [-11.899, -0.7689, 1.0934], [-1.6664, -10.1178, 7.4591], [-11.7324, -0.7715, 5.3279], [-10.1206, -4.6514, 3.1972], [-10.087, -6.1796, 1.045], [-10.1307, -4.6954, 7.4854], [-10.1183, -6.2138, 5.3444], [-9.9242, -4.6549, 11.8129], [-10.0961, -6.2395, 9.6327], [-8.3518, -10.1416, 7.4685], [-8.6254, -0.566, -3.3002], [-8.4019, -10.1914, 11.7287], [-8.1573, -0.8788, 0.9346], [-18.5446, -10.1452, 7.4724], [-8.4728, -0.7933, 5.3369], [-6.6949, -4.6845, 3.2182], [-6.6549, -6.297, 1.1295], [-6.6894, -4.6586, 7.489], [-6.7258, -6.2104, 5.3536], [-17.1129, -4.5733, 3.3407], [-6.7602, -6.1642, 9.6478], [-5.178, -10.1332, 7.4712], [-5.265, -0.8612, -3.1309], [-5.0661, -10.1163, 11.7438], [-5.2378, -0.797, 1.013], [-15.152, -10.1419, 7.4816], [-15.1397, -0.7565, -3.2101], [-3.3801, -4.6758, 3.237], [-13.4625, -6.2262, 9.6521], [-13.5379, -4.6803, -1.0526], [-3.3876, -6.2379, 5.3668], [-13.3713, -4.6829, 3.1819], [-13.4647, -6.2505, 1.0606], [-11.808, -10.1294, 3.1738], [-1.6743, -0.7762, 1.0382], [-9.8973, -4.5907, -1.1445], [-9.9846, -6.2225, -3.196], [-8.5073, -10.0586, 3.1458], [-18.5753, -0.7674, 1.0572], [-16.8639, -9.1875, 5.3349], [-5.0356, -7.2385, 3.2529], [-15.1962, -3.7353, 1.1684], [-3.3856, -1.7205, -1.0934], [-13.4799, -9.1515, 5.3243], [-11.7906, -7.2042, 7.5017], [-11.7768, -3.7313, -3.1822], [-11.7445, -7.1426, 11.8109], [-11.7579, -3.7111, 1.0026], [-11.7387, -7.1292, -1.1001], [-11.7806, -3.6867, 5.359], [-10.0741, -1.7167, 3.1069], [-10.1267, -9.1172, 1.0224], [-10.1077, -1.7635, 7.4823], [-10.1628, -9.1194, 5.3694], [-10.12, -1.747, -5.3645], [-10.0797, -9.2439, 9.5959], [-8.4065, -7.1682, 7.4911], [-7.581, -2.726, -2.1375], [-8.418, -7.2881, 11.7103], [-8.3502, -3.7661, 1.0813], [-8.3828, -7.2464, -0.9935], [-8.4138, -3.7332, 5.3536], [-6.7334, -1.7552, 3.281], [-16.8475, -9.2106, 9.6238], [-16.8566, -1.7187, -1.0783], [-6.7795, -9.1092, 5.2688], [-16.9202, -1.686, 3.194], [-6.7442, -9.0676, 9.6662], [-5.0796, -7.2025, 7.4965], [-15.096, -3.7944, 5.2973], [-15.1906, -7.1119, 3.2298], [-5.0426, -3.7048, 1.0889], [-15.1076, -7.2363, 7.4567], [-5.0545, -3.6884, 5.3437], [-3.3954, -1.7277, 3.1531], [-13.5096, -9.145, 9.6482], [-13.4896, -1.7652, -1.0837], [-3.4237, -9.2265, 5.3754], [-13.5125, -1.7406, 3.2728], [-3.4179, -9.2129, 9.5655], [-11.7608, -7.2107, 3.1779], [-11.7667, -3.7243, 9.673], [-10.1743, -1.6574, -1.0218], [-10.0825, -9.153, 13.8801], [-8.4228, -7.1451, 3.202], [-8.4289, -3.6967, 9.545]]}}}, "along b": {"the hops in one period of r²SCAN's route, each in some orientation and sense": [5, 4, 3, 1, 2, 1, 3, 4, 5], "limiting hop": {"r²SCAN": 5, "PBEsol": 4, "RPBE": 5}, "migration barrier, eV": {"r²SCAN": 2.34, "PBEsol": 2.06, "RPBE": 2.11, "spread": "0.28 eV, or 13% of their mean size"}, "form 1 isn't on this route, whose barrier from its own lowest form is, in eV": {"r²SCAN": 2.23, "PBEsol": 1.85, "RPBE": 1.98}, "activation energy, with its formation, eV": {"r²SCAN": 5.3, "PBEsol": 4.81, "RPBE": 4.75, "spread": "0.55 eV, or 11% of their mean size"}, "r²SCAN migration volume": -0.6, "rates": {"r²SCAN unstable mode, i THz": 2.7, "r²SCAN Vineyard prefactor from form 1, in the fixed cell, THz": 21.0, "prefactor with thermal expansion, as used, THz": 19.0, "prefactor in a method with another limiting hop or lowest form, from r²SCAN's vibrations of those, with thermal expansion, as used, THz": {"PBEsol": 15.0}, "log10 of the passages over one such saddle each way, per second, over the number of defects in the lowest form": {"100 °C": {"r²SCAN": -18.4, "PBEsol": -14.6, "RPBE": -15.2, "spread": 3.8}, "300 °C": {"r²SCAN": -7.3, "PBEsol": -4.9, "RPBE": -5.3, "spread": 2.4}, "400 °C": {"r²SCAN": -4.3, "PBEsol": -2.2, "RPBE": -2.5, "spread": 2.1}}}, "log10 of the defect's own diffusion coefficient at 300 °C, in cm²/s": {"r²SCAN": -22.2, "PBEsol": -19.5, "RPBE": -20.0}, "limiting saddle, in r²SCAN": {"moving atoms": [{"element": "Al", "off the straight line": 0.03, "neighbours": {"Al": "1 at 2.68, 1 at 2.78, 1 at 3.00, 1 at 3.12, 1 at 3.17", "Zr": "1 at 2.72, 1 at 2.80, 1 at 3.03"}}, {"element": "Zr", "off the straight line": 0.49, "neighbours": {"Al": "1 at 2.78, 1 at 2.80, 1 at 2.93, 1 at 3.00, 1 at 3.23, 1 at 3.48", "Zr": "2 at 2.97, 1 at 3.02, 1 at 3.04, 1 at 3.06"}}], "structure": {"elements, in order": "Al48Zr47", "positions": [[-6.7157, -4.7461, -1.0582], [-16.8261, -6.2193, 5.3389], [-15.3743, -10.2266, 11.8431], [-15.0459, -0.7393, 1.0262], [-13.5107, -4.6567, 7.4724], [-13.4997, -6.1901, 5.3346], [-11.7491, -10.1323, 7.4766], [-11.8707, -0.7589, -3.2211], [-11.7619, -10.1421, 11.7775], [-11.8469, -0.7885, 1.082], [-1.5751, -10.1262, 7.4868], [-11.7547, -0.7738, 5.3475], [-10.1482, -4.6733, 3.2026], [-10.1227, -6.2283, 1.0621], [-10.128, -4.699, 7.4712], [-10.1264, -6.2163, 5.3226], [-10.0911, -4.6138, 11.7611], [-10.1279, -6.2196, 9.637], [-6.7279, -12.9681, 7.6585], [-6.6976, 2.1252, -3.2641], [-8.4165, -10.1435, 11.7905], [-8.3146, -0.801, 1.1019], [-18.6046, -10.1263, 7.4734], [-8.4535, -0.7746, 5.3603], [-6.7015, -4.6736, 3.1893], [-6.7072, -6.246, 1.0862], [-6.693, -4.6547, 7.4716], [-6.7012, -6.1256, 5.3252], [-16.8252, -4.7161, 3.1949], [-6.7214, -6.2098, 9.5997], [-5.2757, -10.2829, 7.3218], [-7.1838, -0.8341, -3.2306], [-5.0397, -10.1339, 11.7598], [-5.2225, -0.7856, 1.0408], [-15.0941, -10.1232, 7.467], [-15.0981, -0.757, -3.1995], [-3.3387, -4.6941, 3.2129], [-13.4522, -6.2348, 9.621], [-13.5009, -4.7249, -1.0784], [-3.3956, -6.2584, 5.351], [-13.4789, -4.6625, 3.1901], [-13.4852, -6.2778, 1.0462], [-11.8907, -10.1342, 3.178], [-1.5582, -0.7916, 1.0965], [-10.051, -4.6568, -1.0751], [-10.0548, -6.1809, -3.2139], [-8.1608, -10.1543, 3.2584], [-18.6262, -0.753, 1.029], [-16.8435, -9.1895, 5.3708], [-5.0518, -7.2478, 3.2222], [-15.1324, -3.7064, 1.0508], [-3.3718, -1.6921, -1.0228], [-13.4688, -9.1177, 5.3541], [-11.767, -7.2091, 7.4635], [-11.7687, -3.7008, -3.179], [-11.7844, -7.2013, 11.7947], [-11.7843, -3.7154, 1.0309], [-11.7739, -7.1942, -1.1004], [-11.8289, -3.6852, 5.3522], [-10.0788, -1.7572, 3.1843], [-10.0461, -9.1513, 1.176], [-10.1135, -1.7999, 7.445], [-10.1155, -9.1786, 5.2295], [-9.94, -1.6252, -5.1687], [-10.0737, -9.1979, 9.6336], [-8.4135, -7.1271, 7.4493], [-8.3292, -3.6405, -3.2016], [-8.4092, -7.1911, 11.7614], [-8.4116, -3.7417, 1.0998], [-8.4103, -7.194, -1.0609], [-8.417, -3.7214, 5.3365], [-6.7259, -1.7467, 3.3147], [-16.8332, -9.1907, 9.5105], [-16.8318, -1.6918, -1.0553], [-8.2731, -10.1433, 7.3507], [-16.8255, -1.8627, 2.8438], [-6.7597, -9.1196, 9.693], [-5.1212, -7.2964, 7.4509], [-15.1986, -3.6228, 5.3336], [-15.1666, -7.2108, 3.1931], [-5.0372, -3.7026, 1.0726], [-15.1459, -7.1967, 7.4804], [-5.0248, -3.6802, 5.3286], [-3.4111, -1.7581, 3.1395], [-13.4869, -9.1672, 9.6804], [-13.4554, -1.7813, -1.0894], [-3.4111, -9.2325, 5.3456], [-13.5411, -1.6984, 3.2713], [-3.4561, -9.2723, 9.4922], [-11.7946, -7.2057, 3.2079], [-11.807, -3.6988, 9.597], [-10.0468, -1.7029, -1.106], [-10.0814, -9.1148, 13.8788], [-8.414, -7.1651, 3.196], [-8.4213, -3.7194, 9.5802]]}}}, "along c": {"the hops in one period of r²SCAN's route, each in some orientation and sense": [2, 2], "limiting hop": {"r²SCAN": 2, "PBEsol": 2, "RPBE": 2}, "energies and rates": "the same as along a", "log10 of the defect's own diffusion coefficient at 300 °C, in cm²/s": {"r²SCAN": -17.1, "PBEsol": -16.7, "RPBE": -15.8}}}, "for reference, copper's vacancy, calculated alike": {"migration barrier, eV": {"r²SCAN": 0.81, "PBEsol": 0.82, "RPBE": 0.69}, "activation energy, with its formation, eV": {"r²SCAN": 1.96, "PBEsol": 2.07, "RPBE": 1.68}}, "doubts": ["Some of these results are doubtful; see the notes after them."], "notes_on_the_results": {"doubts": ["The search found other magnetic states, lower by up to 0.07 eV in r²SCAN. Their energies are used, but their structures weren't relaxed again. r²SCAN tends to overstate metals' magnetism."]}, "run_times": ["r²SCAN relaxation of the crystal, and its stresses in each functional, in our DFT code (4 atoms): 116 s on 16 vCPUs (AMD EPYC).", "r²SCAN relaxation in our DFT code, 7 runs (95 to 96 atoms): 16 to 99 s each on 16 vCPUs (AMD EPYC).", "r²SCAN single point, with a search for lower electronic states, in our DFT code (96 atoms): 245 s on 16 vCPUs (AMD EPYC).", "PBEsol single point, with a search for lower electronic states, in our DFT code (96 atoms): 162 s on 16 vCPUs (AMD EPYC).", "RPBE single point, with a search for lower electronic states, in our DFT code (96 atoms): 131 s on 16 vCPUs (AMD EPYC).", "r²SCAN vibrations in our DFT code, 6 runs (95 to 96 atoms): 10 to 382 s each on one H200.", "search for forms and paths on a learned potential (95 atoms): 813 s on 16 vCPUs (AMD EPYC).", "r²SCAN single points on proposed structures in our DFT code, 5 runs (95 atoms): 113 to 150 s each on 16 vCPUs (AMD EPYC).", "r²SCAN climbing-image elastic band in our DFT code, 5 runs (95 atoms): 16 to 20 s each on one H200.", "r²SCAN single point, with a search for lower electronic states, in our DFT code, 11 runs (95 atoms): 17 to 46 s each on one H200.", "PBEsol single point, with a search for lower electronic states, in our DFT code, 11 runs (95 atoms): 12 to 19 s each on one H200.", "RPBE single point, with a search for lower electronic states, in our DFT code, 11 runs (95 atoms): 12 to 22 s each on one H200."]}